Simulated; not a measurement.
{"material": "Pa-3 SrN₂O₆(110) on P-3m1 Bi₄GeTe₇(0001)", "family": "junctions of semiconductors and insulators", "design": {"substrate": "Bi4GeTe7", "film": "SrN2O6", "fit": 1}, "method": "Our DFT code. r²SCAN+rVV10 with PAW at 480 eV and a dipole correction, on two stoichiometric slabs that meet at one interface, in vacuum. A metal's slab is about 12 Å thick, and another's about 18 to 22 Å, or less in the densest crystals. The learned potential PET-MAD, with D3, thins the strained film, relaxes each slab's far face, and searches the placings of a few stored endings. It moves a magnetic metal, and some other magnets, only as a whole, and those thin as a usual metal does. For up to three pairs of endings, DFT then relaxes up to 6 Å on each side of the interface, with the rest of the film rigid, and the same atoms of each slab alone. The values are those of the pair with the highest work of separation less the cost of its two cuts, which is the potential's less what the bare slabs gain in DFT. Band edges are the unstrained bulk crystals' in HSE06, plus spin–orbit shifts from r²SCAN in VASP where an element is as heavy as Cu (in a magnet, only with Se, Br, Te or I). They are lined up by the atoms' potentials in each slab's middle, and followed to the interface along any field there. Where a metal's carriers enter r²SCAN's own bands, they are read just behind the relaxed atoms. The crystals were relaxed once beforehand in VASP's r²SCAN+rVV10, and PET-MAD ranked their faces.", "check_against_measurements": {"summary": "The valence offsets were compared with published measurements on 103 pairs, whatever face was measured, and the conduction offsets on 40, many of them derived from measured gaps. They were 0.91 and 0.93 eV off (root mean square). Half of the valence offsets were within 0.38 eV, but 19 missed by over 1 eV, and the worst by 3.9 eV. Sorted afterwards, those with a face that is said to be made neutral by a partly filled plane, or with a warning of a field, did no better than predicting no change, and those with a gap of over 6 eV were about 1.2 eV off. The work and the dipole are unchecked. About a fifth of the library was added after this comparison: most of its magnets, ordered alloys and semimetals, every crystal of over 24 atoms, and those with Pr, Nd or a noble gas.", "properties": {"valence offset": {"bar": "missed, with a mean error in a change of 0.92 eV, against a bar of 0.35 and 1.76 for predicting no change", "least_change_taken_as_resolved": "0.95 eV"}, "conduction offset": {"bar": "missed, with a mean error in a change of 0.70 eV, against a bar of 0.35 and 1.42 for predicting no change", "least_change_taken_as_resolved": "0.95 eV"}}}, "no_result": "The band edges of bulk Bi₄GeTe₇ couldn't be calculated, so no DFT was run on the interface. The electrons did not reach self-consistency.", "run_times": ["r²SCAN+rVV10 potentials and edges of a bulk crystal in our DFT code, 2 runs (12 to 36 atoms): 6 to 7 s each on 16 vCPUs (AMD EPYC).", "HSE06 band edges of a bulk crystal in our DFT code (12 atoms): 29 s on 16 vCPUs (AMD EPYC).", "HSE06 band edges of a bulk crystal in our DFT code (36 atoms): 16 s on 60 vCPUs (AMD EPYC).", "structure search with the learned potential PET-MAD and D3 (372 atoms): 2,403 s on 16 vCPUs (AMD EPYC)."]}